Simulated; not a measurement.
{"formula": "Li2BaP4", "space_group": "Fddd", "property": "band gap", "method": {"name": "HSE06, without phonons or spin–orbit coupling, but for the values that name the coupling", "program": "dft", "known_error": "In our tests on 27 semiconductors to which it gave under 1 eV, HSE06 missed the measured gap by 0.2 eV on average."}, "notes": ["HSE06's band edges were sought on its k-mesh, at points where the ground state's bands lie at or near their edges, and where its own levels pointed to a narrower gap. So a place that symmetry doesn't fix is usually taken from those bands, and is only rough.", "The change that spin–orbit coupling makes to the gap is from HSE06 made self-consistent with it.", "Coordinates of k are in the reciprocal axes of the conventional cell."], "caution": "The crystal's structure or ground state is in some doubt; see the notes after the results.", "structure": {"origin_choice": 2, "cell": {"a": 6.293, "b": 11.378, "c": 16.034}, "sites": [["Li", "16g", 0.125, 0.125, 0.491], ["Ba", "8a", 0.125, 0.125, 0.125], ["P", "32h", 0.0074, 0.3101, 0.5738]], "relaxed_in": "r²SCAN", "starting_structure": "a guess, made by putting other elements into another crystal's structure, and relaxing or resizing it with learned potentials"}, "values": {"band_gap_eV": 0.37, "gap_type": "indirect", "valence_top_at": "near k = (0.19, 0.95, 1)", "conduction_bottom_at": "Γ", "least_direct_gap_eV": 0.85, "least_direct_gap_at": "Γ", "band_gap_with_spin_orbit_eV": 0.37, "least_direct_gap_with_spin_orbit_eV": 0.85}, "ground_state": {"method": "r²SCAN", "program": "dft", "energy_above_hull_meV_per_atom": 2, "band_gap_eV": 0.0, "magnetic_order": "none"}, "notes_on_the_results": {"notes": ["The remaining notes are on the crystal's structure and ground state.", "The crystal's relaxation moved far from the starting structure.", "The ground state's bands, in r²SCAN, touch or overlap only slightly, and that functional can close a real gap."]}, "run_times": {"this_property": ["HSE06 single point with band energies, 6 runs (14 atoms): from 14 s (75 k-points, bands at 4 k-points) to 31 s (75 k-points, bands at 5 k-points) on 16 vCPUs, summing to 1.9 min.", "r²SCAN+SOC single point with band energies (14 atoms, 96 k-points, with a search for the band edges over many further k-points): 10 s on 16 vCPUs (AMD EPYC).", "HSE06+SOC single point with band energies, 2 runs (14 atoms, 45 k-points): 1.9 min (bands at 1 k-point) and 3.6 min (bands at 4 k-points) on 16 vCPUs (Intel Xeon).", "Together these used 2.0 vCPU-hours."]}}